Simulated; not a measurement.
{"property": "local vibrational modes of a defect", "host": "crystalline InGaZnO₄, with Ga and Zn ordered in rows", "formula": "InGaZnO4", "defect": "N on a site of O paired with Si on a site of Ga", "symbol": "N_O–Si_Ga", "charge": "0", "space_group_of_the_host": "P2/m", "series": ["Local modes of N on a site of O paired with another defect, in crystalline InGaZnO₄, with Ga and Zn ordered in rows", "Local modes of N_O–Si_Ga in crystalline InGaZnO₄, with Ga and Zn ordered in rows, by charge", "Local modes of N_O–Si_Ga(0) across hosts"], "method": "Every value is calculated by DFT, and not measured, in the plane-wave PAW program VASP 6.6.1, and is in the meta-GGA r²SCAN unless it's under another method's name. The cell has 84 sites, on the lattice of r²SCAN in our DFT code, with one mean-value k-point, a cutoff of 500 eV and the PAW files Ga_d_GW, In_d, N_GW_new, O_GW_new, Si and Zn_GW. Each run began with a rough one in PBEsol. The form and spin that it starts from were the lowest at this charge in HSE06, in a search of many sites, shapes and spins in our DFT code, on an earlier build, in which this charge is stable for some Fermi levels. That leaves out states whose carrier spreads into the host's bands. Such a search misses a lower form in about 4% of cases. r²SCAN relaxed that start, and moved each light atom (Si#2 and N#1) by ±0.02 Å along three axes. The other force constants began as the perfect supercell's in r²SCAN, with guessed springs for new bonds. Those that a local mode needs were then calculated, by further moves along it, until at least 95% of it lay along calculated moves. That analysis is by our own code. To compare methods, the screened hybrid HSE06 and the GGAs PBEsol and RPBE were each set to relax the defect in that cell, and to move it there along the highest of those modes, up to three (only the highest of a degenerate set), allowing for a small change in their shape. All keep that one lattice. Each method's own would change its values. There is no dispersion term, spin–orbit coupling, temperature or zero-point expansion of the lattice.", "lab_check": "For modes of heavier atoms, r²SCAN passed a check against 45 measured lines in semiconductors, with none in an oxide. It found no mode for one. Its harmonic values of the rest were 2.0% off on average and 9% at worst, and its changes between defects in one host were 8% off, with the right sign in 269 of the 270 that were over 3%. HSE06 was about 2% off, and PBEsol and RPBE 3 to 4% too low. Over both H and heavier atoms, 45 isotope shifts were 4.6% off. Most of the measured lines were read in abstracts, reviews and tables, and no mode in a gap of the host's bands was among them.", "known_error": "In 95 defects in oxides, nitrides and other crystals with wide gaps, a cell of about twice this size changed local modes by 0.5% on average and 2.6% at most, but for one that relaxed otherwise. A 2×2×2 k-mesh changed those of about 120 defects by 0.2% on average and 3% at most. Harder PAW files at 950 eV changed 115 defects' modes by 0.5% on average and 7% at most. Moving every atom changed three defects' by at most 0.2%. A mode near a band's edge can count as local in one cell and not in another, and one can be missed if it's weakly localised, above all in a gap, or if it lies mostly on a displaced neighbour. Under 1,000 cm⁻¹ HSE06's values, which come from its forces, are now and then rough. ", "definitions": "A local mode here lies outside the perfect crystal's phonon bands (over 1% above their top, or in a gap and 2.5% clear of them), and has at least 30% of its kinetic energy on the light atoms and their neighbours. The defect's other atoms may have modes of their own, which are given apart, and only where they were calculated and lie over 2% above the bands. The point group is that of the atoms within about 3 Å of the defect, to 0.05 Å. Modes that it makes degenerate are given as one, at their mean, since the cell's shape and its k-points can split them, and can lower the point group too. Wavenumbers are harmonic unless they're called anharmonic, and are for each element's commonest isotope. Whether a mode shows in infrared absorption or Raman scattering isn't calculated. A light atom's force constants and own wavenumbers are with every other atom held, along its three principal axes, and aren't lines of a spectrum. Its quartiles are those of the wavenumbers among which its kinetic energy along that axis is shared once all atoms move. Inside the host's bands these are rough, since they rest mostly on the perfect crystal's force constants, and are no sharp lines. A small v is a vacancy.", "structure_in_r²SCAN": {"shape": "One N lies on a 4-fold site of O, with 1 Si at 1.70 Å, 1 Ga at 1.94 Å and 2 Zn at 1.99 to 2.17 Å. One Si lies on a 5-fold site of Ga, with 3 O at 1.66 to 1.69 Å and 1 N at 1.70 Å. Those two atoms are 1.70 Å apart.", "point_group": "C1", "atoms_Å": {"N#1": "0.000 0.000 0.000", "Si#2": "0.009 -1.626 -0.504", "O#3": "-1.346 -2.479 -0.064", "O#4": "1.382 -2.513 -0.096", "O#5": "0.016 -1.679 -2.189", "Ga#6": "-1.584 1.096 -0.223", "Zn#7": "1.602 1.134 -0.325", "Zn#8": "0.057 0.196 2.163"}, "largest_force_left_eV/Å": 0.008}, "electrons_in_r²SCAN": {"net_spin_μB": 0, "least_gap_within_one_spin_at_the_k_point_eV": 2.24, "energies_of_other_net_spins_above_it_unrelaxed_eV": {"2 μB": 2.5}}, "top_of_the_host's_phonon_bands_in_r²SCAN": "697 cm⁻¹, from the force constants of a perfect cell of 168 sites. Those lack the long-range field of the longest longitudinal optical waves, which may lie higher, or in a gap. Without that field a gap among the optical bands can also close, and a mode in it then isn't listed.", "local_modes": [{"r²SCAN_wavenumber_cm⁻¹": 914, "degeneracy": 1, "lies": "31% above the host's phonon bands", "motion": "It's shared by N#1 and Si#2.", "shares_of_its_kinetic_energy": {"N#1": 0.66, "Si#2": 0.3}, "moves_for_a_longest_of_1": {"N#1": "-0.07 0.97 0.24", "Si#2": "-0.03 -0.47 -0.10", "O#3": "0.09 0.08 -0.02", "O#4": "-0.04 0.04 -0.01"}, "changes_of_bonds_with_those_moves": {"Si#2–O#3": -0.35, "Si#2–O#4": -0.26, "Si#2–O#5": -0.1, "N#1–Si#2": 1.47, "N#1–Ga#6": -0.59, "N#1–Zn#7": -0.46, "N#1–Zn#8": -0.32}, "isotopes_in_r²SCAN": [{"change": "³⁰Si in place of ²⁸Si at Si#2", "wavenumber_cm⁻¹": 905, "shift_cm⁻¹": -8.9}, {"change": "¹⁵N in place of ¹⁴N at N#1", "wavenumber_cm⁻¹": 894, "shift_cm⁻¹": -19.5}], "by_method_cm⁻¹": {"r²SCAN": 914, "HSE06": 916, "PBEsol": 886, "RPBE": 915}, "methods'_range_as_%_of_their_mean": 3.3}, {"r²SCAN_wavenumber_cm⁻¹": 831, "degeneracy": 1, "lies": "19% above the host's phonon bands", "motion": "It mainly stretches O#3–Si#2.", "shares_of_its_kinetic_energy": {"O#3": 0.54, "Si#2": 0.34, "N#1": 0.04}, "moves_for_a_longest_of_1": {"N#1": "-0.09 0.25 0.06", "Si#2": "0.57 0.14 -0.13", "O#3": "-0.82 -0.52 0.24", "O#4": "-0.17 0.07 -0.04", "O#5": "-0.03 -0.01 -0.06"}, "changes_of_bonds_with_those_moves": {"Si#2–O#3": 1.57, "Si#2–O#4": -0.54, "N#1–Si#2": 0.17, "N#1–Ga#6": -0.24}, "isotopes_in_r²SCAN": [{"change": "³⁰Si in place of ²⁸Si at Si#2", "wavenumber_cm⁻¹": 822, "shift_cm⁻¹": -9.0}, {"change": "¹⁵N in place of ¹⁴N at N#1", "wavenumber_cm⁻¹": 830, "shift_cm⁻¹": -1.3}, {"change": "¹⁸O in place of ¹⁶O at O#3", "wavenumber_cm⁻¹": 809, "shift_cm⁻¹": -22.1}], "by_method_cm⁻¹": {"r²SCAN": 831, "HSE06": 846, "PBEsol": 805, "RPBE": 821}, "methods'_range_as_%_of_their_mean": 4.9}, {"r²SCAN_wavenumber_cm⁻¹": 795, "degeneracy": 1, "lies": "14% above the host's phonon bands", "motion": "It mainly stretches O#5–Si#2.", "shares_of_its_kinetic_energy": {"O#5": 0.59, "Si#2": 0.17, "O#4": 0.15, "N#1": 0.03, "O#3": 0.02}, "moves_for_a_longest_of_1": {"N#1": "-0.02 0.23 0.06", "Si#2": "-0.14 0.12 0.35", "O#3": "-0.15 -0.11 0.05", "O#4": "0.38 -0.30 0.12", "O#5": "0.01 -0.02 -1.00"}, "changes_of_bonds_with_those_moves": {"Si#2–O#4": 0.59, "Si#2–O#5": 1.36, "N#1–Ga#6": -0.17, "N#1–Zn#7": -0.12}, "isotopes_in_r²SCAN": [{"change": "³⁰Si in place of ²⁸Si at Si#2", "wavenumber_cm⁻¹": 790, "shift_cm⁻¹": -4.5}, {"change": "¹⁵N in place of ¹⁴N at N#1", "wavenumber_cm⁻¹": 794, "shift_cm⁻¹": -0.9}, {"change": "¹⁸O in place of ¹⁶O at O#5", "wavenumber_cm⁻¹": 760, "shift_cm⁻¹": -34.8}], "by_method_cm⁻¹": {"r²SCAN": 795, "HSE06": 799, "PBEsol": 762, "RPBE": 789}, "methods'_range_as_%_of_their_mean": 4.7}, {"r²SCAN_wavenumber_cm⁻¹": 775, "degeneracy": 1, "lies": "11% above the host's phonon bands", "shares_of_its_kinetic_energy": {"O#4": 0.44, "Si#2": 0.3, "O#5": 0.09, "O#3": 0.05, "N#1": 0.03}, "moves_for_a_longest_of_1": {"N#1": "0.01 0.28 0.09", "Si#2": "-0.31 0.28 -0.46", "O#3": "-0.24 -0.20 0.08", "O#4": "0.77 -0.59 0.23", "O#5": "0.02 -0.01 0.45"}, "changes_of_bonds_with_those_moves": {"Si#2–O#3": 0.33, "Si#2–O#4": 1.51, "Si#2–O#5": -0.9, "N#1–Si#2": 0.16, "N#1–Ga#6": -0.16, "N#1–Zn#7": -0.17, "N#1–Zn#8": -0.12}, "isotopes_in_r²SCAN": [{"change": "³⁰Si in place of ²⁸Si at Si#2", "wavenumber_cm⁻¹": 767, "shift_cm⁻¹": -7.8}, {"change": "¹⁵N in place of ¹⁴N at N#1", "wavenumber_cm⁻¹": 774, "shift_cm⁻¹": -1.1}, {"change": "¹⁸O in place of ¹⁶O at O#4", "wavenumber_cm⁻¹": 753, "shift_cm⁻¹": -22.3}]}], "light_atoms_in_r²SCAN": [{"atom": "Si#2", "neighbours_Å": {"O#3": 1.661, "O#4": 1.684, "O#5": 1.686, "N#1": 1.702}, "principal_axes": [{"axis": "-0.19 -0.98 -0.10", "force_constant_eV/Å²": 41.3, "own_wavenumber_cm⁻¹": 634, "quartiles_cm⁻¹": [330, 510, 910]}, {"axis": "0.97 -0.17 -0.20", "force_constant_eV/Å²": 37.1, "own_wavenumber_cm⁻¹": 601, "quartiles_cm⁻¹": [320, 490, 830]}, {"axis": "0.18 -0.14 0.97", "force_constant_eV/Å²": 30.7, "own_wavenumber_cm⁻¹": 547, "quartiles_cm⁻¹": [300, 490, 780]}]}, {"atom": "N#1", "neighbours_Å": {"Si#2": 1.702, "Ga#6": 1.939, "Zn#7": 1.989, "Zn#8": 2.173}, "principal_axes": [{"axis": "0.10 -0.97 -0.23", "force_constant_eV/Å²": 33.5, "own_wavenumber_cm⁻¹": 806, "quartiles_cm⁻¹": [780, 910, 910]}, {"axis": "-1.00 -0.09 -0.02", "force_constant_eV/Å²": 17.6, "own_wavenumber_cm⁻¹": 584, "quartiles_cm⁻¹": [540, 630, 650]}, {"axis": "0.00 -0.23 0.97", "force_constant_eV/Å²": 10.4, "own_wavenumber_cm⁻¹": 449, "quartiles_cm⁻¹": [340, 420, 550]}]}], "bonds_by_method_Å": {"mean from Si#2 to O#3, O#4 and O#5": {"r²SCAN": 1.677, "HSE06": 1.676, "PBEsol": 1.689, "RPBE": 1.681}, "N#1–Si#2": {"r²SCAN": 1.702, "HSE06": 1.704, "PBEsol": 1.714, "RPBE": 1.703}}, "host_crystal": {"primitive_cell_Å": ["6.6346 0.0248 0.0275", "-1.6479 2.8543 0.0000", "1.6985 0.9806 8.6074"], "supercell_matrices": {"84 sites": [[1, 2, -1], [0, -2, -1], [-1, 2, 0]]}}, "run_times": ["r²SCAN relaxation, force constants and local modes, in VASP, in the small cell (84 atoms): 5,528 s on 16 vCPUs (Intel Xeon).", "HSE06 relaxation and displacements, in VASP, in the small cell (84 atoms): 6,301 s on 32 vCPUs (Intel Xeon).", "PBEsol relaxation and displacements, in VASP, in the small cell (84 atoms): 869 s on 16 vCPUs (AMD EPYC).", "RPBE relaxation and displacements, in VASP, in the small cell (84 atoms): 1,087 s on 16 vCPUs (Intel Xeon).", "r²SCAN single point at another spin, in VASP, in the small cell (84 atoms): 520 s on 16 vCPUs (Intel Xeon)."]}